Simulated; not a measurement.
{"material": "P-62m Pd₂Si(10-10) on C2/c SrSiO₃(10-1)", "family": "metals on semiconductors and insulators", "design": {"substrate": "SrSiO3", "film": "Pd2Si", "fit": 1}, "method": "One abrupt interface between two stoichiometric slabs in vacuum, at 0 K, with the film strained to the substrate. Indices are on the axes of each space group's standard setting. Each crystal was relaxed beforehand in r²SCAN+rVV10 in VASP. The learned potential PET-MAD ranked its faces and endings, and with D3 chose the arrangement, and but for magnetic metals and some other magnets set the film's thinning and inner displacements and each slab's far face, which DFT holds as they are. r²SCAN+rVV10 in our DFT code (PAW, 480 eV, dipole correction) relaxed up to 6 Å on each side of the interface, and the same atoms of each slab alone, for up to three pairs of endings. The values are those of the pair whose joined cell has the lowest energy in that DFT, once their unlike far faces are allowed for. The joined cells have the same atoms, and what one far face costs more than another is taken from single points of the same method, on slabs as wide as one repeat of the ending, which have those far faces, as the potential relaxed them, under the same top. Band edges are those of the unstrained bulk crystals in HSE06, plus any spin–orbit shift, lined up by the atoms' potentials in each slab's middle, and followed to the interface along any field there. The spin–orbit shifts of SrSiO₃ are from r²SCAN in VASP.", "check_against_measurements": {"summary": "The barriers were compared with published measurements on 249 pairs, whatever face was measured and with a pair's two barriers related by its measured gap, and were 0.45 eV off for electrons and 0.53 for holes (root mean square), with the largest misses on wide gaps. Their differences between two substrates under one metal beat predicting none, though for electrons only narrowly without the gaps of over 5 eV, but those between two metals on one substrate didn't: they were 0.44 eV off against 0.38, though 70% of those measured at 0.2 eV or more had the right sign. The works were compared with those of 62 pairs, mostly from liquid drops on ceramics or glass and then raised by 28% (the median by which the solid metals' calculated surface energies exceed their liquids' measured surface tensions), and were 0.76 J/m² too high on average, most of all on nitrides, SiC and diamond, and their differences were worse than predicting none (1.04 against 0.54 J/m²). The dipole is unchecked. Where two metals' barriers were calculated to differ by 0.65 eV or more, the measured difference was typically a third of that, so a ranking of metals is the calculation's, and may not hold in real contacts. The 25 electron barriers that were calculated at 0.6 eV or less, with 1.5 eV or more for holes, were 0.5 eV too low on average. About a fifth of the library was added after this comparison: most of its magnets, ordered alloys and semimetals, every crystal of over 24 atoms, and those with Pr, Nd or a noble gas. Eleven electron barriers with those metals, seven of them Cr's, were then 0.77 eV off, or 0.43 without Cr on BN, which was 2.2 eV too low. Three more were stopped unfinished.", "properties": {"electron barrier": {"bar": "missed, with an error in a change of substrate of 0.63 eV, against a bar of 0.40 and 1.31 for predicting no change", "least_change_taken_as_resolved": "0.65 eV"}, "hole barrier": {"bar": "missed, with an error in a change of substrate of 0.80 eV, against a bar of 0.40 and 1.71 for predicting no change", "least_change_taken_as_resolved": "0.8 eV"}}, "failed": {"a barrier's change between two metals on one substrate": "an error of 0.44 eV, against a bar of 0.40 and 0.38 for predicting no change", "work of separation": "an error in a change of 1.04 J/m², against a bar of 0.45 and 0.54 for predicting no change"}}, "known_limit": "Against measurements of liquid metals on crystals with a gap, this method's works of separation did worse than predicting no change. They are those of ideal, clean faces, and can be many times the measured ones, above all on diamond, SiC and nitrides.", "warnings": ["Only those faces of SrSiO₃ that have small cells were tried, so it may have one of lower energy.", "Nothing tests how far the two crystals would react in time, or whether this interface could be grown. Other faces, endings or oxygen contents can give very different values."], "caution": "Some of these results are doubtful; see the notes after them.", "substrate": {"formula": "SrSiO3", "space_group": "C2/c", "lattice_lengths_A": [12.29, 7.119, 10.878], "face": "(10-1)", "cells_in_the_ending": 1, "outer_planes_before_relaxing": "O₂, Sr₂ at 1.0 Å, Si₂O₂ at 1.5 Å, O₄ at 1.7 Å", "on_the_relaxed_bare_face": "each element's outermost atom lies at a depth of 0.0 Å for O, 1.0 Å for Sr and 1.2 Å for Si", "hse06_gap_eV": 6.45, "r2scan_rvv10_gap_without_spin_orbit_coupling_eV": 5.24, "spin_orbit_coupling_included": true, "bare_ionisation_energy_eV": 8.01, "bare_electron_affinity_eV": 1.55}, "film": {"formula": "Pd2Si", "space_group": "P-62m", "lattice_lengths_A": [6.466, 6.466, 3.492], "face": "(10-10)", "cells_in_the_ending": 1, "outer_planes_before_relaxing": "Pd₂Si, Pd at 1.5 Å, Si at 1.9 Å, Pd at 2.2 Å", "on_the_relaxed_bare_face": "each element's outermost atom lies at a depth of 0.0 Å for Pd and 0.1 Å for Si", "note": "The lattice lengths are the unstrained crystal's, and the bare levels the strained film's.", "bare_work_function_eV": 4.79}, "fit": "4 cells of Pd₂Si(10-10) on 1 of SrSiO₃(10-1), with [0001] along [010], in 93.2 Å² and 228 atoms; the film is strained by +1.9% and +1.2% in the plane and −2.0% along its normal", "values": {"electron_barrier_eV": 1.84, "hole_barrier_eV": 4.61, "work_of_separation_J_per_m2": 0.97, "shortest_distance_across_A": 1.71, "interface_dipole_eV": 1.39}, "standard_errors": {}, "definitions": {"electron_barrier_eV": "The substrate's conduction edge less the Fermi level.", "hole_barrier_eV": "The Fermi level less the substrate's valence edge.", "work_of_separation_J_per_m2": "The energy to part the interface into two relaxed slabs, with the film still strained.", "shortest_distance_across_A": "The shortest distance between an atom of the substrate and one of the film.", "interface_dipole_eV": "How far joining raises the film's levels against the substrate's, from where a common vacuum level puts them."}, "search": ["the learned potential PET-MAD, with D3's dispersion, relaxed 48 placings of 3 pairs of endings, and has a work of separation of 1.02 J/m² for this one", "SrSiO₃ ends, before relaxing and in one cell of its face, in O₂, Sr₂ at 1.0 Å, Si₂O₂ at 1.5 Å, O₄ at 1.7 Å", "Pd₂Si ends, before relaxing and in one cell of its face, in Pd₂Si, Pd at 1.5 Å, Si at 1.9 Å, Pd at 2.2 Å"], "other_endings": null, "bonding": "shortest distance across 1.71 Å (Si–O, the film's atom first); contacts within 1.17 times their covalent radii and 0.7 Å of both atoms' shortest: Si–O 2.1 per nm² at 1.71 Å, Pd–Sr 6.4 per nm² at 3.29–3.54 Å", "structure": {"cell_A": [[7.119, 0.0, 0.0], [0.0, 13.089, 0.0], [0.0, 0.0, 50.4]], "symbols": "O O Sr Sr Si Si O O O O O O Sr Sr Si Si O O O O O O O O Si Si Sr Sr O O O O Sr Sr Si Si O O O O O O Sr Sr Si Si O O O O O O O O Si Si Sr Sr O O O O Sr Sr Si Si O O O O O O Sr Sr Si Si O O O O O O O O Si Si Sr Sr O O O O Sr Sr Si Si O O O O O O Sr Sr Si Si O O O O O O O O Si Si Sr Sr O O Pd Si Pd Pd Si Pd Pd Pd Si Pd Si Pd Pd Si Pd Pd Pd Si Pd Si Pd Pd Si Pd Pd Pd Si Pd Si Pd Pd Si Pd Pd Pd Si Pd Si Pd Pd Si Pd Pd Pd Si Pd Si Pd Pd Si Pd Pd Pd Si Pd Si Pd Pd Si Pd Pd Pd Si Pd Si Pd Pd Si Pd Pd Pd Si Pd Si Pd Pd Si Pd Pd Pd Si Pd Si Pd Pd Si Pd Pd Pd Si Pd Si Pd Pd Si Pd Pd Pd Si Pd Si Pd Pd Si Pd Pd Pd Si", "substrate_atoms": 120, "positions_from_the_learned_potential_A": [[2.65, 4.01, 7.27], [0.9, 10.55, 7.27], [1.97, 8.63, 8.26], [1.6, 2.08, 8.26], [3.2, 4.84, 8.48], [0.36, 11.38, 8.48], [5.82, 11.33, 8.71], [4.86, 4.78, 8.7], [6.6, 2.72, 8.95], [4.08, 9.27, 8.94], [2.85, 6.38, 8.82], [0.72, 12.92, 8.81], [5.45, 0.61, 9.83], [5.22, 7.15, 9.83], [4.81, 10.46, 9.69], [5.87, 3.92, 9.69], [0.96, 10.53, 9.84], [2.6, 3.99, 9.84], [0.64, 8.01, 10.44], [2.92, 1.47, 10.44], [4.05, 11.57, 10.56], [6.63, 5.03, 10.56], [4.9, 3.1, 10.8], [5.78, 9.64, 10.8], [0.3, 9.5, 10.95], [3.26, 2.95, 10.95], [1.66, 5.89, 11.26], [1.9, 12.43, 11.26], [6.48, 0.15, 11.92], [4.2, 6.7, 11.92], [0.67, 10.09, 12.38], [2.89, 3.55, 12.38], [5.4, 4.48, 12.97], [5.28, 11.02, 12.97], [6.82, 0.88, 13.29], [3.86, 7.42, 13.29], [2.21, 7.3, 13.48], [1.35, 0.75, 13.48], [3.1, 11.91, 13.63], [0.46, 5.36, 13.63], [6.44, 2.38, 13.67], [4.24, 8.92, 13.67], [1.78, 9.74, 14.51], [1.78, 3.2, 14.51], [1.19, 6.47, 14.51], [2.37, 13.02, 14.51], [4.5, 6.47, 14.51], [6.18, 13.02, 14.51], [4.24, 4.02, 15.35], [6.44, 10.56, 15.35], [0.46, 7.58, 15.39], [3.1, 1.03, 15.39], [1.35, 12.19, 15.55], [2.21, 5.64, 15.55], [3.86, 5.52, 15.73], [6.82, 12.07, 15.73], [5.28, 1.92, 16.06], [5.4, 8.46, 16.06], [2.9, 9.34, 16.67], [0.66, 2.79, 16.67], [4.22, 6.25, 17.1], [6.46, 12.8, 17.1], [1.84, 0.58, 17.72], [1.72, 7.13, 17.72], [3.26, 10.07, 18.04], [0.3, 3.52, 18.04], [5.77, 3.4, 18.23], [4.91, 9.95, 18.23], [6.66, 8.01, 18.38], [4.02, 1.47, 18.38], [2.88, 11.57, 18.42], [0.68, 5.03, 18.42], [5.34, 5.85, 19.26], [5.34, 12.39, 19.26], [4.75, 2.57, 19.26], [5.93, 9.12, 19.26], [0.94, 2.57, 19.26], [2.62, 9.12, 19.26], [0.68, 0.12, 20.1], [2.88, 6.67, 20.1], [4.02, 3.68, 20.14], [6.66, 10.23, 20.14], [4.91, 8.29, 20.3], [5.77, 1.75, 20.3], [0.3, 1.62, 20.48], [3.26, 8.17, 20.48], [1.72, 11.12, 20.77], [1.84, 4.58, 20.77], [6.37, 5.47, 21.5], [4.31, 12.02, 21.5], [0.64, 2.35, 21.86], [2.91, 8.89, 21.86], [5.43, 9.73, 22.46], [5.25, 3.19, 22.46], [6.8, 6.14, 22.88], [3.88, 12.68, 22.88], [2.23, 12.52, 22.98], [1.33, 5.98, 22.98], [3.12, 4.07, 23.09], [0.44, 10.62, 23.09], [6.48, 7.63, 23.37], [4.2, 1.09, 23.37], [1.73, 1.88, 23.93], [1.83, 8.42, 23.93], [1.16, 11.72, 23.99], [2.4, 5.18, 23.99], [4.49, 11.71, 24.09], [6.19, 5.16, 24.09], [4.2, 9.24, 24.88], [6.49, 2.69, 24.88], [0.42, 12.9, 24.73], [3.14, 6.36, 24.73], [1.44, 4.26, 24.99], [2.12, 10.8, 24.99], [3.74, 10.72, 25.19], [6.94, 4.18, 25.18], [5.14, 7.13, 25.68], [5.54, 0.59, 25.68], [4.09, 11.49, 26.58], [6.59, 4.94, 26.58], [5.33, 8.83, 43.13], [5.33, 4.67, 42.73], [3.56, 6.56, 42.42], [3.55, 10.06, 41.37], [5.33, 7.92, 41.04], [5.33, 5.57, 40.52], [3.56, 7.27, 39.1], [5.34, 9.46, 39.2], [3.56, 4.63, 39.12], [5.34, 5.51, 37.71], [5.33, 7.91, 37.34], [3.56, 9.92, 36.98], [3.56, 6.64, 35.84], [5.33, 11.18, 35.49], [5.33, 8.79, 35.11], [3.55, 10.52, 33.67], [5.34, 6.2, 33.67], [3.56, 7.92, 33.67], [5.32, 8.78, 32.22], [5.4, 4.65, 31.87], [3.54, 6.58, 31.51], [3.56, 9.89, 30.34], [5.37, 7.95, 30.02], [5.4, 5.53, 29.62], [3.58, 7.34, 28.55], [5.47, 9.57, 28.26], [3.54, 4.79, 28.3], [5.33, 2.29, 43.13], [5.33, 11.22, 42.73], [3.56, 0.02, 42.42], [3.55, 3.51, 41.37], [5.33, 1.37, 41.04], [5.33, 12.11, 40.52], [3.56, 0.73, 39.1], [5.34, 2.91, 39.2], [3.56, 11.18, 39.12], [5.34, 12.06, 37.71], [5.33, 1.36, 37.34], [3.56, 3.37, 36.98], [3.56, 0.1, 35.84], [5.33, 4.63, 35.49], [5.33, 2.24, 35.11], [3.55, 3.98, 33.67], [5.34, 12.75, 33.67], [3.56, 1.37, 33.67], [5.35, 2.24, 32.22], [5.28, 11.19, 31.87], [3.55, 0.12, 31.53], [3.53, 3.6, 30.55], [5.3, 1.4, 30.02], [5.28, 12.07, 29.62], [3.55, 0.84, 28.52], [5.2, 3.03, 28.27], [3.59, 11.2, 28.18], [1.77, 8.83, 43.13], [1.77, 4.67, 42.73], [7.12, 6.56, 42.42], [7.11, 10.06, 41.37], [1.77, 7.92, 41.04], [1.78, 5.57, 40.52], [7.11, 7.27, 39.1], [1.78, 9.46, 39.2], [7.12, 4.63, 39.12], [1.78, 5.51, 37.71], [1.77, 7.91, 37.34], [7.12, 9.92, 36.98], [7.11, 6.64, 35.84], [1.77, 11.18, 35.49], [1.78, 8.79, 35.11], [7.11, 10.52, 33.67], [1.78, 6.2, 33.67], [7.12, 7.92, 33.67], [1.8, 8.79, 32.22], [1.7, 4.66, 31.85], [0.0, 6.67, 31.53], [0.02, 10.14, 30.55], [1.77, 7.99, 29.98], [1.69, 5.55, 29.57], [0.0, 7.39, 28.52], [1.7, 9.63, 28.18], [7.08, 4.64, 28.18], [1.77, 2.29, 43.13], [1.77, 11.22, 42.73], [7.12, 0.02, 42.42], [7.11, 3.51, 41.37], [1.77, 1.37, 41.04], [1.78, 12.11, 40.52], [7.11, 0.73, 39.1], [1.78, 2.91, 39.2], [7.12, 11.18, 39.12], [1.78, 12.06, 37.71], [1.77, 1.36, 37.34], [7.12, 3.37, 36.98], [7.11, 0.1, 35.84], [1.77, 4.63, 35.49], [1.78, 2.24, 35.11], [7.11, 3.98, 33.67], [1.78, 12.75, 33.67], [7.12, 1.37, 33.67], [1.75, 2.24, 32.22], [1.86, 11.21, 31.85], [0.02, 0.03, 31.51], [7.11, 3.34, 30.34], [1.79, 1.45, 29.99], [1.85, 12.09, 29.57], [7.09, 0.8, 28.55], [1.86, 3.08, 28.19], [0.01, 11.33, 28.29]], "relaxed_positions_A": [[2.65, 4.01, 7.27], [0.9, 10.55, 7.27], [1.97, 8.63, 8.26], [1.6, 2.08, 8.26], [3.2, 4.84, 8.48], [0.36, 11.38, 8.48], [5.82, 11.33, 8.71], [4.86, 4.78, 8.7], [6.6, 2.72, 8.95], [4.08, 9.27, 8.94], [2.85, 6.38, 8.82], [0.72, 12.92, 8.81], [5.45, 0.61, 9.83], [5.22, 7.15, 9.83], [4.81, 10.46, 9.69], [5.87, 3.92, 9.69], [0.96, 10.53, 9.84], [2.6, 3.99, 9.84], [0.64, 8.01, 10.44], [2.92, 1.47, 10.44], [4.05, 11.57, 10.56], [6.63, 5.03, 10.56], [4.9, 3.1, 10.8], [5.78, 9.64, 10.8], [0.3, 9.5, 10.95], [3.26, 2.95, 10.95], [1.66, 5.89, 11.26], [1.9, 12.43, 11.26], [6.48, 0.15, 11.92], [4.2, 6.7, 11.92], [0.67, 10.09, 12.38], [2.89, 3.55, 12.38], [5.4, 4.48, 12.97], [5.28, 11.02, 12.97], [6.82, 0.88, 13.29], [3.86, 7.42, 13.29], [2.21, 7.3, 13.48], [1.35, 0.75, 13.48], [3.1, 11.91, 13.63], [0.46, 5.36, 13.63], [6.44, 2.38, 13.67], [4.24, 8.92, 13.67], [1.78, 9.74, 14.51], [1.78, 3.2, 14.51], [1.19, 6.47, 14.51], [2.37, 13.02, 14.51], [4.5, 6.47, 14.51], [6.18, 13.02, 14.51], [4.24, 4.02, 15.35], [6.44, 10.56, 15.35], [0.46, 7.58, 15.39], [3.1, 1.03, 15.39], [1.35, 12.19, 15.55], [2.21, 5.64, 15.55], [3.86, 5.52, 15.73], [6.82, 12.07, 15.73], [5.28, 1.92, 16.06], [5.4, 8.46, 16.06], [2.9, 9.34, 16.67], [0.66, 2.79, 16.67], [4.22, 6.25, 17.1], [6.46, 12.8, 17.1], [1.84, 0.58, 17.72], [1.72, 7.13, 17.72], [3.26, 10.07, 18.04], [0.3, 3.52, 18.04], [5.77, 3.4, 18.23], [4.91, 9.95, 18.23], [6.66, 8.01, 18.38], [4.02, 1.47, 18.38], [2.88, 11.57, 18.42], [0.68, 5.03, 18.42], [5.34, 5.85, 19.26], [5.34, 12.39, 19.26], [4.75, 2.57, 19.26], [5.93, 9.12, 19.26], [0.94, 2.57, 19.26], [2.62, 9.12, 19.26], [0.68, 0.12, 20.1], [2.88, 6.67, 20.1], [4.02, 3.68, 20.14], [6.66, 10.23, 20.14], [4.91, 8.29, 20.3], [5.77, 1.75, 20.3], [0.3, 1.62, 20.48], [3.26, 8.17, 20.48], [1.71, 11.12, 20.8], [1.84, 4.57, 20.8], [6.38, 5.49, 21.47], [4.3, 12.03, 21.47], [0.66, 2.35, 21.86], [2.9, 8.9, 21.86], [5.41, 9.75, 22.48], [5.27, 3.2, 22.48], [6.8, 6.17, 22.85], [3.88, 12.71, 22.85], [2.23, 12.55, 22.95], [1.33, 6.01, 22.94], [3.13, 4.1, 23.04], [0.43, 10.65, 23.04], [6.48, 7.66, 23.32], [4.2, 1.12, 23.32], [1.74, 1.89, 23.96], [1.82, 8.44, 23.96], [1.14, 11.75, 23.95], [2.42, 5.21, 23.95], [4.47, 11.74, 24.07], [6.2, 5.19, 24.07], [4.18, 9.27, 24.84], [6.49, 2.73, 24.84], [0.37, 12.93, 24.67], [3.18, 6.39, 24.67], [1.45, 4.3, 24.94], [2.11, 10.84, 24.94], [3.73, 10.76, 25.17], [6.95, 4.21, 25.17], [5.15, 7.17, 25.68], [5.53, 0.63, 25.68], [4.05, 11.52, 26.56], [6.62, 4.97, 26.56], [5.33, 8.86, 43.14], [5.33, 4.7, 42.73], [3.56, 6.59, 42.42], [3.55, 10.08, 41.37], [5.33, 7.95, 41.04], [5.34, 5.6, 40.52], [3.56, 7.3, 39.1], [5.34, 9.49, 39.2], [3.56, 4.66, 39.13], [5.34, 5.54, 37.71], [5.33, 7.93, 37.34], [3.56, 9.94, 36.99], [3.56, 6.67, 35.85], [5.33, 11.21, 35.49], [5.34, 8.82, 35.12], [3.56, 10.55, 33.67], [5.34, 6.23, 33.67], [3.56, 7.95, 33.67], [5.32, 8.8, 32.2], [5.44, 4.68, 31.87], [3.54, 6.64, 31.46], [3.56, 9.9, 30.32], [5.36, 7.94, 30.0], [5.43, 5.53, 29.58], [3.56, 7.32, 28.56], [5.52, 9.56, 28.26], [3.54, 4.82, 28.33], [5.33, 2.32, 43.14], [5.33, 11.24, 42.73], [3.56, 0.05, 42.42], [3.55, 3.54, 41.37], [5.33, 1.4, 41.04], [5.34, 12.14, 40.52], [3.56, 0.75, 39.1], [5.34, 2.94, 39.2], [3.56, 11.21, 39.13], [5.34, 12.08, 37.71], [5.33, 1.39, 37.34], [3.56, 3.4, 36.99], [3.56, 0.13, 35.85], [5.33, 4.66, 35.49], [5.34, 2.27, 35.12], [3.56, 4.0, 33.67], [5.34, 12.77, 33.67], [3.56, 1.4, 33.67], [5.35, 2.26, 32.2], [5.24, 11.22, 31.87], [3.55, 0.16, 31.5], [3.54, 3.76, 30.63], [5.31, 1.4, 30.0], [5.25, 12.07, 29.58], [3.55, 0.85, 28.51], [5.16, 3.02, 28.26], [3.61, 11.11, 28.16], [1.77, 8.86, 43.14], [1.77, 4.7, 42.73], [7.12, 6.59, 42.42], [7.11, 10.08, 41.37], [1.77, 7.95, 41.04], [1.78, 5.6, 40.52], [7.12, 7.3, 39.1], [1.78, 9.49, 39.2], [7.12, 4.66, 39.13], [1.78, 5.54, 37.71], [1.77, 7.93, 37.34], [7.12, 9.94, 36.99], [7.12, 6.67, 35.85], [1.77, 11.21, 35.49], [1.78, 8.82, 35.12], [7.12, 10.55, 33.67], [1.78, 6.23, 33.67], [7.12, 7.95, 33.67], [1.8, 8.81, 32.2], [1.66, 4.69, 31.85], [0.01, 6.7, 31.5], [0.01, 10.3, 30.63], [1.76, 7.98, 29.97], [1.65, 5.52, 29.53], [0.0, 7.39, 28.51], [1.66, 9.61, 28.18], [7.06, 4.57, 28.16], [1.77, 2.32, 43.14], [1.77, 11.24, 42.73], [7.12, 0.05, 42.42], [7.11, 3.54, 41.37], [1.77, 1.4, 41.04], [1.78, 12.14, 40.52], [7.12, 0.75, 39.1], [1.78, 2.94, 39.2], [7.12, 11.21, 39.13], [1.78, 12.08, 37.71], [1.77, 1.39, 37.34], [7.12, 3.4, 36.99], [7.12, 0.13, 35.85], [1.77, 4.66, 35.49], [1.78, 2.27, 35.12], [7.12, 4.0, 33.67], [1.78, 12.77, 33.67], [7.12, 1.4, 33.67], [1.76, 2.26, 32.2], [1.9, 11.24, 31.85], [0.02, 0.09, 31.46], [7.11, 3.36, 30.32], [1.8, 1.44, 29.97], [1.9, 12.07, 29.53], [7.11, 0.78, 28.56], [1.89, 3.06, 28.18], [0.01, 11.36, 28.33]], "largest_force_eV_per_A": 0.045}, "notes_on_the_results": {"warnings": ["The comparison with measurements ranked the pairs of endings by their works of separation less the learned potential's costs of cutting their faces, and wasn't repeated with this ranking."], "why_null": "Values of other_endings that aren't known to be sound are left out."}, "run_times": ["structure search with the learned potential PET-MAD and D3 (228 atoms): 463 s on 16 vCPUs (AMD EPYC).", "r²SCAN+rVV10 potentials and edges of a bulk crystal in our DFT code (30 atoms): 16 s on 16 vCPUs (AMD EPYC).", "HSE06 band edges of a bulk crystal in our DFT code (30 atoms): 9 s on 60 vCPUs (AMD EPYC).", "r²SCAN+rVV10 relaxation of a slab in our DFT code, 7 runs (108 to 228 atoms): 84 to 2,011 s each on 16 vCPUs (AMD EPYC, Intel Xeon).", "r²SCAN+rVV10 single point of a slab in our DFT code, 3 runs (228 atoms): 717 to 892 s each on 60 vCPUs (AMD EPYC).", "r²SCAN+rVV10 single point of a slab in our DFT code, 4 runs (108 to 120 atoms): 227 to 319 s each on 16 vCPUs (AMD EPYC, Intel Xeon).", "r²SCAN+rVV10 single points of two or three slabs that differ in their far faces, for the ranking, in our DFT code, 2 runs (27 to 36 atoms): 186 to 215 s each on 16 vCPUs (Intel Xeon).", "HSE06 band edges of SrSiO₃, at listed points and over the zone, in our DFT code (30 atoms): 30 s on 16 vCPUs (AMD EPYC)."]}